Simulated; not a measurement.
{"film": "amorphous In–Ga–Zn oxide (In:Ga:Zn = 2:1:2)", "defect": "an added N₂ molecule", "method": "Plane-wave PAW DFT in our DFT code, at the one k-point (¼, ¼, ¼) and at the film's own fixed lattice. r²SCAN found the structures, with the middle of a smooth cutoff at 330 eV in the searches and then at 540 eV. HSE06, DD-PBE0 and HISS are single points at those structures, at 510 eV. DD-PBE0 has 1/ε∞ = 0.265 of exact exchange, by the film's calculated ε∞, and HISS is a double range-separated hybrid. An even number of electrons was relaxed without spin, and then tested for a lower magnetic state in r²SCAN, but not in the hybrids. \"HSE06, relaxed\" is no single point, but has each structure converged again in HSE06. At each charge DFT relaxed starting structures about the site. Where a first round of those gave a form of the wanted sort, with an even number of electrons, a learned potential proposed more. The lowest form of that sort was taken, which needn't be the lowest in the cell. Where hops were searched, it then settled, step by step, into any lower minimum that it reaches with its charge kept, either over less than 0.2 eV or, if that minimum is no hop away, by a way no higher than its lowest hop. The film wasn't annealed about it. Only whole, neutral N₂ was searched. The first starts lay within about 3.5 Å of the chosen O, and were followed wherever they relaxed to. No dispersion correction was added, which would lower a molecule's energy in the film. Its turning and rattling are treated as harmonic vibrations, which is crude in a wide void. A hop moves the defect by over 1.5 Å, or changes which anions are bonded to each other. It keeps its charge all the way, and in r²SCAN has a barrier back of at least 0.15 eV. Ways on which the charge leaves for a band weren't aimed at, and don't count. A hop may only cross the void that it's in, and leaving that can take several times as much, so the lowest doesn't show how mobile it is. It starts beside its cell's widest void, so the barriers to leaving that are probably higher than those between narrower places. A hop's barrier is r²SCAN's highest saddle over the start, with no zero-point energy or correction for images. Where it has several, those within 0.1 eV of that one were tested too, and some lower ones, as where its prefactor is large. Its rate adds the waiting time over any of them that lengthens the wait by a quarter or more in some method. An untested one may still be the slowest. A rate is along that one way, and counts no time in any minimum but the start. A hop's end may fall further. A single hop may be undone, so these aren't the activation energies of diffusion. Rates are from harmonic transition-state theory with quantum modes and no thermal expansion, times Skodje and Truhlar's tunnelling factor for a parabolic barrier. A prefactor is one saddle's rate divided by exp(−barrier/kT), so it includes the zero-point energy, which the barrier leaves out. Every method's rate has r²SCAN's prefactor, in which any other mode within 15 cm⁻¹ of zero counts as 15. A hop is a site's lowest of its sort in r²SCAN, even where the defect would sooner ionise. A site has no value where none of that sort was converged, and may have none where its search suggests a lower one, so those that have one needn't be typical. Nor has it one in a method in which the hop is shallow, with a filled level at its start or a counted saddle over the conduction edge or within 0.3 eV of it. Of a site's hops that end with the same sort of bonds among anions, only the lowest counts, and none does where a lower way was left unjoined. Two sites that lead to one form and hop count once. Each quantity is over the sites that have it in all the methods shown, if there are at least four, and a method that lacks over a fifth of its sites isn't shown. Any groups are by the metals about the defect's anion at the start.", "film's_making": "The film is modelled by 7 cubic, periodic and stoichiometric cells of 161 atoms, with no surface and no hydrogen of their own. A learned potential cooled each from a melt, at 10 K/ps from 1,900 to 700 K, at no pressure. 1 more of this film's cells was dropped for beginning to crystallise. r²SCAN relaxed the cells to zero pressure, though a cube keeps a shear stress of about 1 GPa, and aged them: it put a vacancy (neutral, and +2) or a proton at each O, or a hydride beside each metal atom, relaxed, undid that and relaxed again, and kept any form that was over 0.04 eV lower with no O–O or metal–metal bond. A wider search can still find lower ones. A sputtered or ALD film isn't made so, and its structure may differ.", "known_errors": {"hops": "At 14 sites of seven such defects in two compositions, r²SCAN's search was repeated with about twice the starts and paths. Two, of F and Cl in an O's place, found lower starts and hadn't ended. Of the others' 14 lowest barriers, eight stayed within 0.05 eV, and six fell, by 3 to 23%, so a lower hop is often missed. Converged again in cells four times as large, in r²SCAN at the lower cutoff, 13 barriers moved by 0.06 eV (root mean square; 4% of their mean), and one of them by about 20%. Another, which moves 26 atoms, didn't converge there. At the same structures, 94 r²SCAN barriers, none of them O₂'s, differed in VASP by 0.05 eV (root mean square; 4% of their mean), and the oxide ion's by 9%. Against the RPA at the same structures, 131 barriers of F, Cl, N₂ and the oxide ion differed by 8% in r²SCAN, 4% in HSE06, 5% in DD-PBE0 and 14% in HISS (root mean squares, over their mean of 1.3 eV). These defects' prefactors weren't tested, and nor was the harmonic approximation."}, "lab_check": {"hops": "We know of no measured barrier or rate that is surely this defect's, so these values are unchecked."}, "density_g/cm³": 6.03, "sites": "7 in 7 cells, each an O that was chosen beside its cell's widest void", "sites_at_which_a_hop_was_found,_by_charge": {"0": 7}, "the barrier of the lowest hop found at charge 0 (N₂ moves to another place), in eV": {"sites": 6, "mean": {"r²SCAN": 1.29, "HSE06": 1.34, "DD-PBE0": 1.34, "HISS": 1.4, "HSE06, relaxed": 1.36}, "standard_deviation": {"r²SCAN": 0.59, "HSE06": 0.68, "DD-PBE0": 0.68, "HISS": 0.73, "HSE06, relaxed": 0.68}, "least": {"r²SCAN": 0.67, "HSE06": 0.71, "DD-PBE0": 0.72, "HISS": 0.67, "HSE06, relaxed": 0.71}, "most": {"r²SCAN": 2.05, "HSE06": 2.25, "DD-PBE0": 2.23, "HISS": 2.34, "HSE06, relaxed": 2.26}}, "log10 of the rate per second of the lowest hop found at charge 0 (N₂ moves to another place), at 100 °C": {"sites": 5, "mean": {"r²SCAN": -3.5, "HSE06": -4.1, "DD-PBE0": -4.0, "HISS": -4.4, "HSE06, relaxed": -4.3}, "standard_deviation": {"r²SCAN": 8.3, "HSE06": 9.4, "DD-PBE0": 9.3, "HISS": 9.3, "HSE06, relaxed": 9.5}}, "log10 of the rate per second of the lowest hop found at charge 0 (N₂ moves to another place), at 250 °C": {"sites": 5, "mean": {"r²SCAN": 1.0, "HSE06": 0.5, "DD-PBE0": 0.6, "HISS": 0.3, "HSE06, relaxed": 0.4}, "standard_deviation": {"r²SCAN": 6.2, "HSE06": 6.9, "DD-PBE0": 6.8, "HISS": 6.9, "HSE06, relaxed": 7.0}}, "log10 of the rate per second of the lowest hop found at charge 0 (N₂ moves to another place), at 400 °C": {"sites": 5, "mean": {"r²SCAN": 3.4, "HSE06": 3.1, "DD-PBE0": 3.1, "HISS": 3.0, "HSE06, relaxed": 3.0}, "standard_deviation": {"r²SCAN": 5.0, "HSE06": 5.5, "DD-PBE0": 5.5, "HISS": 5.5, "HSE06, relaxed": 5.6}}}